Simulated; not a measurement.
{"title": "S dissolved in ScAl, between its sites and at its vacancies", "series": ["Light impurities in ScAl, at Al vacancies", "Light impurities in ScAl, at Sc vacancies", "Light impurities in ScAl, between the sites", "S in intermetallic compounds, at vacancies", "S in intermetallic compounds, between the sites"], "method": "Plane-wave PAW DFT in VASP 6.6.1, in a neutral periodic cell of the ideal crystal, of fixed size, with no spin–orbit coupling. The supercells have no spin, though PBEsol tested the guest's main structures for a moment. The learned potentials PET-OMat-S 1.0 and PET-MAD-S 1.6 proposed structures and shaped the optimiser's steps, and give none of the values. r²SCAN relaxed them with quicker settings: a coarse 2×2×2 k-mesh, a smearing of 0.2 eV, a cutoff of 400 eV, and softer PAW datasets, some with fewer semicore shells. Those also gave the guest's force constants, by central differences with the host held still. Its final energies are single points at 500 eV, with the recommended or harder datasets, on a 4×4×4 mesh in the coarse mesh's density (Harris's energy), extrapolated from a smearing of 0.1 eV to none. For those each structure was given any symmetry that it had within 0.1 Å, and stretched to those datasets' lattice, which was relaxed at 800 eV. r²SCAN+rVV10, PBEsol and RPBE gave single points at those structures on the coarse mesh, stretched to each one's own lattice (for r²SCAN+rVV10 only to first order, by the pressure), and take r²SCAN's correction for the mesh and its force constants. Each relaxed its own gases and elements.", "search": "Each potential relaxed the guest from starts all over the crystal and within 2.8 Å of each vacancy, and shook the lowest forms. Forms with a neighbour of another element in the vacancy, and the guest at that neighbour's site, were also sought. r²SCAN screened the unlike low ones by single points, and relaxed the likeliest. A lower form can be missed, and the guest meets no other defect or guest. Twenty random cases were searched again, harder and from another seed but with the same potentials. They gave no lower interstitial, and one trap that was 0.04 eV lower. ", "definitions": "A solution energy is that of putting one guest atom in the crystal, in the lowest form found, and is positive where that costs energy. It's static unless it has the zero-point energies, of the guest and the gas alone. At a vacancy the guest may take the empty site or lie beside it, and the removed atom joins its own pure element (face-centred cubic Al; hexagonal close-packed Sc), so those energies are lower in a crystal that is poor in that element, and the sites are not for one equilibrium. A binding energy is that gained when an interstitial guest meets a vacancy that is already there. A solubility is the guests per host atom in equilibrium with 1 bar of each named gas, for an ideal gas and guests that don't meet. Above about −2 it only says how far the guest's activity must fall for the solution to be dilute, and any compound that the guest forms with the host would cap it. Values at a temperature count the guest's own harmonic vibrations and its equivalent places, but not the host's vibrations, expansion, melting or changes of phase, which can be worth a decade or two. A relaxation volume is the defect's swelling of the crystal at a fixed shape: the rise in the cell's pressure times its volume, over the bulk modulus for an even scaling of the perfect crystal. A free crystal's can differ much where the crystal is anisotropic or its atoms shift under pressure, and a small one even in sign. The strain energy is roughly what the even swelling would release, and hasn't been taken off.", "known_errors": "We found no sound measurement for this sort of guest and host, so these values are unchecked. In tests, a still finer mesh moved solution and binding energies by up to 0.07 eV (6%) in eight cases, harder datasets at 600 eV by up to 0.04 eV (1%) in six, and a self-consistent density moved five solution energies by up to 0.03 eV (1%). Seventeen metals' vacancies were within 3% of a second program's. The fine mesh's own correction can be 0.6 eV (20 to 60%), so the other methods, which borrow it, aren't wholly independent. The cell's size wasn't tested. Relaxation volumes come from the coarse mesh, and were up to 12% off for five interstitials, and probably about 20% for copper's vacancy, though one doubtful test gave 50%.", "host": {"name": "ScAl", "structure": "CsCl type", "space_group": "Pm-3m (221)", "r²SCAN lattice constants, Å": [3.372, 3.372, 3.372], "r²SCAN bulk modulus, under a uniform stretch with no relaxation, GPa": 83, "supercell": "108 sites, about 14 Å or more from their images", "formation energy, eV per atom": {"r²SCAN": -0.48, "r²SCAN+rVV10": -0.49, "PBEsol": -0.46, "RPBE": -0.43}, "r²SCAN mean Bader charges, e": {"Sc": 1.28, "Al": -1.28}}, "forms": {"as an interstitial": {"solution energy, eV": {"from S₂ gas": {"static": {"r²SCAN": -1.06, "r²SCAN+rVV10": -1.22, "PBEsol": -1.22, "RPBE": -0.69}, "with zero-point energies": {"r²SCAN": -1.01, "r²SCAN+rVV10": -1.18, "PBEsol": -1.17, "RPBE": -0.64}}, "from H₂S, leaving H₂": {"static": {"r²SCAN": -0.24, "r²SCAN+rVV10": -0.41, "PBEsol": -0.25, "RPBE": 0.08}, "with zero-point energies": {"r²SCAN": -0.31, "r²SCAN+rVV10": -0.48, "PBEsol": -0.31, "RPBE": 0.02}}}, "agreement": "r²SCAN, r²SCAN+rVV10, PBEsol and RPBE put the static solution energy from S₂ gas from -1.22 to -0.69 eV, a spread of 50% of r²SCAN's value.", "log₁₀ of the solubility in this form": {"under S₂": {"100 °C": {"r²SCAN": 8.9, "r²SCAN+rVV10": 11.1, "PBEsol": 10.9, "RPBE": 3.8}, "400 °C": {"r²SCAN": 2.7, "r²SCAN+rVV10": 3.9, "PBEsol": 3.8, "RPBE": -0.1}, "800 °C": {"r²SCAN": -0.1, "r²SCAN+rVV10": 0.7, "PBEsol": 0.6, "RPBE": -1.9}}, "under H₂S and H₂": {"100 °C": {"r²SCAN": 1.0, "r²SCAN+rVV10": 3.2, "PBEsol": 1.0, "RPBE": -3.5}, "400 °C": {"r²SCAN": -0.7, "r²SCAN+rVV10": 0.6, "PBEsol": -0.6, "RPBE": -3.1}, "800 °C": {"r²SCAN": -1.3, "r²SCAN+rVV10": -0.5, "PBEsol": -1.3, "RPBE": -2.8}}}, "r²SCAN's lowest form": {"form": "The guest lies 1.69 Å from the nearest site, which is one of Al.", "guest's nearest atoms' distances, Å": {"Al": [2.22, 2.22], "Sc": [2.43, 2.43, 2.43, 2.43]}, "guest's Bader charge, e": -2.03, "guest's Bader volume, Å³": 21.7, "quanta of the guest's vibrations, meV": [45, 45, 51], "relaxation volume, Å³": 24.9, "strain energy of the fixed cell, eV": 0.08, "atoms around the guest (x y z from it, Å)": "Al 0.00 2.22 0.00; Al 0.00 -2.22 0.00; Sc -1.72 0.00 1.72; Sc 1.72 0.00 -1.72; Sc -1.72 0.00 -1.72; Sc 1.72 0.00 1.72; Al 0.00 -1.75 3.33; Al -3.33 -1.75 0.00"}}, "at the Al vacancy": {"lone vacancy's formation energy, eV": {"r²SCAN": 1.44, "r²SCAN+rVV10": 1.51, "PBEsol": 1.54, "RPBE": 1.26}, "solution energy, with the making of the vacancy, eV": {"from S₂ gas": {"static": {"r²SCAN": -1.08, "r²SCAN+rVV10": -1.22, "PBEsol": -1.22, "RPBE": -0.85}, "with zero-point energies": {"r²SCAN": -1.05, "r²SCAN+rVV10": -1.18, "PBEsol": -1.19, "RPBE": -0.82}}, "from H₂S, leaving H₂": {"static": {"r²SCAN": -0.26, "r²SCAN+rVV10": -0.4, "PBEsol": -0.25, "RPBE": -0.08}, "with zero-point energies": {"r²SCAN": -0.34, "r²SCAN+rVV10": -0.48, "PBEsol": -0.33, "RPBE": -0.16}}}, "binding energy, eV": {"static": {"r²SCAN": 1.47, "r²SCAN+rVV10": 1.5, "PBEsol": 1.55, "RPBE": 1.43}, "with zero-point energies": {"r²SCAN": 1.48, "r²SCAN+rVV10": 1.51, "PBEsol": 1.56, "RPBE": 1.44}}, "agreement": "r²SCAN, r²SCAN+rVV10, PBEsol and RPBE put the static binding energy from 1.43 to 1.55 eV, a spread of 8% of r²SCAN's value.", "log₁₀ of the vacancies per host atom that would trap half of the guests": {"100 °C": {"r²SCAN": -20.7, "r²SCAN+rVV10": -21.2, "PBEsol": -21.8, "RPBE": -20.2}, "400 °C": {"r²SCAN": -11.9, "r²SCAN+rVV10": -12.2, "PBEsol": -12.5, "RPBE": -11.6}, "800 °C": {"r²SCAN": -7.8, "r²SCAN+rVV10": -8.0, "PBEsol": -8.2, "RPBE": -7.6}}, "in r²SCAN": {"form": "The guest lies 1.15 Å from the nearest site, which is one of Al. Site with no atom of its own within 0.7 Å: Al (1.2 Å from the guest).", "guest's nearest atoms' distances, Å": {"Al": [2.34], "Sc": [2.46, 2.46, 2.46, 2.46]}, "guest's Bader charge, e": -1.73, "guest's Bader volume, Å³": 23.4, "quanta of the guest's vibrations, meV": [28, 42, 42], "relaxation volume, Å³": 12.6, "strain energy of the fixed cell, eV": 0.02, "atoms around the guest (x y z from it, Å)": "Al 0.00 2.34 0.00; Sc -1.70 0.48 -1.70; Sc 1.70 0.48 1.70; Sc -1.70 0.48 1.70; Sc 1.70 0.48 -1.70; Al 0.00 -1.18 3.43; Al -3.43 -1.18 0.00; Al 0.00 -1.18 -3.43"}}, "at the Sc vacancy": {"lone vacancy's formation energy, eV": {"r²SCAN": 1.27, "r²SCAN+rVV10": 1.33, "PBEsol": 1.32, "RPBE": 1.06}, "solution energy, with the making of the vacancy, eV": {"from S₂ gas": {"static": {"r²SCAN": -0.31, "r²SCAN+rVV10": -0.48, "PBEsol": -0.74, "RPBE": -0.14}, "with zero-point energies": {"r²SCAN": -0.29, "r²SCAN+rVV10": -0.46, "PBEsol": -0.72, "RPBE": -0.12}}, "from H₂S, leaving H₂": {"static": {"r²SCAN": 0.51, "r²SCAN+rVV10": 0.34, "PBEsol": 0.23, "RPBE": 0.63}, "with zero-point energies": {"r²SCAN": 0.41, "r²SCAN+rVV10": 0.24, "PBEsol": 0.14, "RPBE": 0.54}}}, "binding energy, eV": {"static": {"r²SCAN": 0.52, "r²SCAN+rVV10": 0.58, "PBEsol": 0.84, "RPBE": 0.51}, "with zero-point energies": {"r²SCAN": 0.55, "r²SCAN+rVV10": 0.61, "PBEsol": 0.87, "RPBE": 0.54}}, "agreement": "r²SCAN, r²SCAN+rVV10, PBEsol and RPBE put the static binding energy from 0.51 to 0.84 eV, a spread of 63% of r²SCAN's value.", "log₁₀ of the vacancies per host atom that would trap half of the guests": {"100 °C": {"r²SCAN": -8.5, "r²SCAN+rVV10": -9.4, "PBEsol": -12.8, "RPBE": -8.4}, "400 °C": {"r²SCAN": -5.4, "r²SCAN+rVV10": -5.8, "PBEsol": -7.7, "RPBE": -5.3}, "800 °C": {"r²SCAN": -3.9, "r²SCAN+rVV10": -4.2, "PBEsol": -5.4, "RPBE": -3.9}}, "in r²SCAN": {"form": "The guest is on a site of Al, 0.5 Å from its centre. An atom of Al (3.5 Å from the guest) stands on a site of Sc.", "guest's nearest atoms' distances, Å": {"Sc": [2.54, 2.69, 2.69, 2.69, 2.73, 2.73, 2.73], "Al": [3.26, 3.26, 3.26]}, "guest's Bader charge, e": -1.65, "guest's Bader volume, Å³": 22.8, "quanta of the guest's vibrations, meV": [24, 24, 33], "relaxation volume, Å³": -3.7, "strain energy of the fixed cell, eV": 0.0, "atoms around the guest (x y z from it, Å)": "Sc -1.46 1.46 1.46; Sc 1.77 -1.77 1.00; Sc -1.00 -1.77 -1.77; Sc 1.77 1.00 -1.77; Sc 1.91 1.38 1.38; Sc -1.38 1.38 -1.91; Sc -1.38 -1.91 1.38; Al -3.23 -0.31 -0.31; Al 0.31 -0.31 3.23; Al 0.31 3.23 -0.31; Al 2.01 -2.01 -2.01"}}}, "run_times": ["a perfect crystal, relaxed in r²SCAN in VASP, 4 runs (1 to 2 atoms): 33 to 265 s each on 32 vCPUs (AMD EPYC, Intel Xeon).", "a perfect crystal, relaxed in PBEsol in VASP, 3 runs (1 to 2 atoms): 27 to 106 s each on 32 vCPUs (AMD EPYC).", "a perfect crystal, relaxed in RPBE in VASP, 3 runs (1 to 2 atoms): 27 to 97 s each on 32 vCPUs (AMD EPYC).", "a perfect crystal, relaxed in r²SCAN+rVV10 in VASP, 3 runs (1 to 2 atoms): 52 to 306 s each on 32 vCPUs (AMD EPYC).", "a reference gas, relaxed in r²SCAN in VASP, with its vibrations, 3 runs (2 to 3 atoms): 197 to 384 s each on 16 vCPUs (AMD EPYC).", "a reference gas, relaxed in PBEsol in VASP, with its vibrations, 3 runs (2 to 3 atoms): 159 to 232 s each on 16 vCPUs (AMD EPYC).", "a reference gas, relaxed in RPBE in VASP, with its vibrations, 3 runs (2 to 3 atoms): 90 to 222 s each on 16 vCPUs (AMD EPYC, Intel Xeon).", "a reference gas, relaxed in r²SCAN+rVV10 in VASP, with its vibrations, 3 runs (2 to 3 atoms): 550 to 1,131 s each on 16 vCPUs (AMD EPYC, Intel Xeon).", "single points in r²SCAN and r²SCAN+rVV10 in VASP, with Bader charges by critic2, and r²SCAN's levels on the fine mesh, 7 runs (107 to 109 atoms): 3,251 to 5,960 s each on 32 vCPUs (AMD EPYC).", "a PBEsol single point in VASP, on the coarse mesh, 7 runs (107 to 109 atoms): 711 to 1,284 s each on 16 vCPUs (AMD EPYC, Intel Xeon).", "a RPBE single point in VASP, on the coarse mesh, 7 runs (107 to 109 atoms): 857 to 1,581 s each on 16 vCPUs (AMD EPYC, Intel Xeon).", "a search for forms and paths with the learned potential PET-OMat-S 1.0, which only proposes structures (109 atoms): 147 s on 8 vCPUs (Intel Xeon).", "a search for forms and paths with the learned potential PET-MAD-S 1.6, which only proposes structures (109 atoms): 243 s on 8 vCPUs (Intel Xeon).", "the choice of the next runs, with any further paths from the learned potential PET-OMat-S 1.0, 3 runs: 2 s each on 4 vCPUs (AMD EPYC).", "a r²SCAN single point in VASP, to screen a proposed structure, 16 runs (107 to 109 atoms): 648 to 4,628 s each on 16 vCPUs (AMD EPYC, Intel Xeon).", "a r²SCAN relaxation in VASP, with the guest's force constants, 6 runs (108 to 109 atoms): 3,333 to 21,714 s each on 32 vCPUs (AMD EPYC, Intel Xeon).", "a r²SCAN search for a saddle in VASP, with the guest's force constants and a descent to its ends (109 atoms): 8,426 s on 32 vCPUs (Intel Xeon).", "PBEsol single points in VASP, with and without spin, 4 runs (108 to 109 atoms): 1,718 to 2,309 s each on 16 vCPUs (AMD EPYC).", "a search for single sites' forms with the learned potential PET-MAD-S 1.6, which only proposes structures, 2 runs (107 atoms): 160 to 167 s each on 4 vCPUs (AMD EPYC).", "a search for single sites' forms with the learned potential PET-OMat-S 1.0, which only proposes structures, 2 runs (107 atoms): 100 to 107 s each on 4 vCPUs (AMD EPYC).", "a r²SCAN relaxation in VASP, 2 runs (107 atoms): 1,188 to 1,536 s each on 32 vCPUs (AMD EPYC, Intel Xeon).", "a search for the guest's forms at a vacancy with the learned potential PET-OMat-S 1.0, which only proposes structures, 4 runs (108 atoms): 96 to 274 s each on 8 vCPUs (AMD EPYC).", "a search for the guest's forms at a vacancy with the learned potential PET-MAD-S 1.6, which only proposes structures, 2 runs (108 atoms): 203 to 495 s each on 8 vCPUs (AMD EPYC)."]}